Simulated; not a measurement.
{"series": "incorporation of an adatom, as the face changes (dopant: Ge; its sublattice: cation sites; crystal: InN; cover: none)", "what_changes": "the face", "about": "These values are gathered from the members' own records, and the series may have further members that aren't given here. A pair of members is compared in the methods that have both. The methods disagree on it if two put it in opposite orders, each by more than any stated margin, and it's otherwise too close to tell if one is within that margin. Signs are counted likewise. A percentage is null where the mean size is within the margin. Agreement between methods doesn't show that they're right.", "quantities": [{"quantity": "the incorporation energy, in eV", "methods_and_checks": ["Plane-wave PAW DFT on slabs in the DFT code, with no zero-point terms. A learned potential proposed the structures, r²SCAN+rVV10 converged them, and any other method is a single point on those. This sort of energy hasn't been checked against measurements. RPBE has no dispersion term, so can put a state that dispersion binds, as it does a large adsorbed molecule, far too high. The methods' agreement is therefore also counted without it."], "members": [{"member": "(10-10)", "note": "Its own record lists a doubt.", "r²SCAN+rVV10": -1.02, "HSE06-D3(BJ)": -1.04, "rev-vdW-DF2": -1.11, "RPBE": -1.12}, {"member": "(11-20)", "r²SCAN+rVV10": -1.57, "HSE06-D3(BJ)": -1.66, "rev-vdW-DF2": -1.44, "RPBE": -1.44}], "agreement": {"margin": 0.03, "all methods but RPBE": {"on_each_member's_sign": {"agree": 2, "disagree": 0}, "on_each_pair's_order": {"agree": 1, "disagree": 0}}, "all methods": {"on_each_member's_sign": {"agree": 2, "disagree": 0}, "on_each_pair's_order": {"agree": 1, "disagree": 0}}, "HSE06-D3(BJ) against r²SCAN+rVV10": {"on_each_member's_sign": {"agree": 2, "disagree": 0}, "on_each_pair's_order": {"agree": 1, "disagree": 0}, "mean_difference": -0.055, "mean_absolute_difference_as_percent_of_the_mean_size": 4.2, "mean_absolute_difference_in_changes_between_members_as_percent_of_their_mean_size": 12.7}, "rev-vdW-DF2 against r²SCAN+rVV10": {"on_each_member's_sign": {"agree": 2, "disagree": 0}, "on_each_pair's_order": {"agree": 1, "disagree": 0}, "mean_difference": 0.02, "mean_absolute_difference_as_percent_of_the_mean_size": 8.5, "mean_absolute_difference_in_changes_between_members_as_percent_of_their_mean_size": 40.0}, "RPBE against r²SCAN+rVV10": {"on_each_member's_sign": {"agree": 2, "disagree": 0}, "on_each_pair's_order": {"agree": 1, "disagree": 0}, "mean_difference": 0.015, "mean_absolute_difference_as_percent_of_the_mean_size": 8.9, "mean_absolute_difference_in_changes_between_members_as_percent_of_their_mean_size": 41.8}}}]}